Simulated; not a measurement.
{"formula": "Fr5ClF4", "space_group": "C2/m", "property": "effective masses", "method": {"name": "r²SCAN+rVV10 without spin–orbit coupling or phonons, as the bare bands' conductivity masses, averaged over each edge's carriers at 300 K", "program": "The DFT code and BoltzTraP2 26.3.1"}, "notes": ["A carrier's mass is the harmonic mean over directions.", "The distance to the next band is the least at one k-point, among the states within 0.1 eV of the edge.", "Spin–orbit coupling on its heavy atoms can change the masses markedly.", "Coordinates of k are in the reciprocal axes of the conventional cell.", "The remaining notes are on the crystal's structure and ground state.", "Nearly all the compounds of Fr from which the hull is built are copies of like elements' compounds, so a missing competing phase is likelier than usual.", "The gap of a halide in r²SCAN+rVV10 is typically 25 to 35% too narrow, by our tests.", "With spin–orbit coupling a gap in r²SCAN+rVV10 is usually too narrow, so it needn't be nearer the real one than the gap without."], "caution": "Some of these results are doubtful; see the notes after them.", "structure": {"cell": {"a": 14.664, "b": 4.395, "c": 11.061, "beta": 119.6}, "sites": [["Fr", "2a", 0, 0, 0], ["Fr", "4i", 0.2076, 0, 0.8228], ["Fr", "4i", 0.3843, 0, 0.6209], ["Cl", "2c", 0, 0, 0.5], ["F", "4i", 0.205, 0, 0.2847], ["F", "4i", 0.4098, 0, 0.1045]], "relaxed_in": "r²SCAN+rVV10", "starting_structure": "a guess, made by putting other elements into another crystal's structure, with its cell estimated from like compounds, by learned potentials and a fit to DFT's volumes"}, "values": {"electron_mass_mₑ": 0.34, "electron_masses_by_direction_mₑ": {"at 17° from the normal to the bc plane": 0.33, "along b": 0.34, "at 17° from c": 0.35}, "electron_density_of_states_mass_mₑ": 0.33, "effective_density_of_conduction_states_at_300_K_per_cm3": 4.8e+18, "conduction_bottom_at": "Γ", "distance_to_the_next_conduction_band_eV": 1.36, "hole_mass_mₑ": 12, "hole_masses_by_direction_mₑ": {"along b": 7.7, "at 7° from [10−1]": 14, "at 11° from [101]": 23}, "hole_density_of_states_mass_mₑ": 15, "effective_density_of_valence_states_at_300_K_per_cm3": 1.5e+21, "valence_top_at": "zone-boundary point k = (0.5, 0.5, 0)", "distance_to_the_next_valence_band_eV": 0.0}, "ground_state": {"method": "r²SCAN+rVV10", "program": "dft", "energy_above_hull_meV_per_atom": 34, "magnetic_order": "none"}, "notes_on_the_results": {"notes": ["HSE06 puts the valence top at Γ, so the holes' masses may differ from these."], "on_the_method": {"known_error": "We have no test on bands as narrow as its holes', whose masses depend strongly on the functional, and whose real carriers often hop as small polarons, while in our tests the electrons' masses of 12 semiconductors were 8% off HSE06's."}}, "run_times": {"this_property": ["r²SCAN+rVV10 single point with band energies, 5 runs (10 atoms, 36 k-points): from 15 s (bands at 58 k-points) to 61 s (bands at 320 k-points) on 16 vCPUs (Intel Xeon), summing to 4.0 min.", "r²SCAN+rVV10 single point with band energies (10 atoms, 36 k-points, bands at 33 k-points): 69 s on 4 vCPUs (Intel Xeon).", "BoltzTraP2, band interpolation and Boltzmann transport (10 atoms, 9 bands, 602 irreducible k-points): 29 s on 4 vCPUs (AMD EPYC).", "Together these used 71 vCPU-minutes."]}}